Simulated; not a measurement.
{"material": "Fd-3m LaPt₂(100) on Pbca PdS₂(001)", "family": "metals on semiconductors and insulators", "design": {"substrate": "PdS2", "film": "LaPt2", "fit": 1}, "method": "One abrupt interface between two stoichiometric slabs in vacuum, at 0 K, with the film strained to the substrate. Indices are on the axes of each space group's standard setting. Each crystal was relaxed beforehand in r²SCAN+rVV10 in VASP. The learned potential PET-MAD ranked its faces and endings, and with D3 chose the arrangement, and but for magnetic metals and some other magnets set the film's thinning and inner displacements and each slab's far face, which DFT holds as they are. r²SCAN+rVV10 in our DFT code (PAW, 480 eV, dipole correction) relaxed up to 6 Å on each side of the interface, and the same atoms of each slab alone, for up to three pairs of endings. The values are those of the pair with the highest work of separation less the cost of its two cuts, which is the potential's less what the bare slabs gain in DFT. Band edges are those of the unstrained bulk crystals in HSE06, plus any spin–orbit shift from r²SCAN in VASP, lined up by the atoms' potentials in each slab's middle, and followed to the interface along any field there.", "check_against_measurements": {"summary": "The barriers were compared with published measurements on 249 pairs, whatever face was measured and with a pair's two barriers related by its measured gap, and were 0.45 eV off for electrons and 0.53 for holes (root mean square), with the largest misses on wide gaps. Their differences between two substrates under one metal beat predicting none, though for electrons only narrowly without the gaps of over 5 eV, but those between two metals on one substrate didn't: they were 0.44 eV off against 0.38, though 70% of those measured at 0.2 eV or more had the right sign. The works were compared with those of 62 pairs, mostly from liquid drops on ceramics or glass and then raised by 28% (the median by which the solid metals' calculated surface energies exceed their liquids' measured surface tensions), and were 0.76 J/m² too high on average, most of all on nitrides, SiC and diamond, and their differences were worse than predicting none (1.04 against 0.54 J/m²). The dipole is unchecked. Where two metals' barriers were calculated to differ by 0.65 eV or more, the measured difference was typically a third of that, so a ranking of metals is the calculation's, and may not hold in real contacts. The 25 electron barriers that were calculated at 0.6 eV or less, with 1.5 eV or more for holes, were 0.5 eV too low on average. About a fifth of the library was added after this comparison: most of its magnets, ordered alloys and semimetals, every crystal of over 24 atoms, and those with Pr, Nd or a noble gas. Eleven electron barriers with those metals, seven of them Cr's, were then 0.77 eV off, or 0.43 without Cr on BN, which was 2.2 eV too low. Three more were stopped unfinished.", "properties": {"electron barrier": {"bar": "missed, with an error in a change of substrate of 0.63 eV, against a bar of 0.40 and 1.31 for predicting no change", "least_change_taken_as_resolved": "0.65 eV"}, "hole barrier": {"bar": "missed, with an error in a change of substrate of 0.80 eV, against a bar of 0.40 and 1.71 for predicting no change", "least_change_taken_as_resolved": "0.8 eV"}}, "failed": {"a barrier's change between two metals on one substrate": "an error of 0.44 eV, against a bar of 0.40 and 0.38 for predicting no change", "work of separation": "an error in a change of 1.04 J/m², against a bar of 0.45 and 0.54 for predicting no change"}}, "known_limit": "Against measurements of liquid metals on crystals with a gap, this method's works of separation did worse than predicting no change. They are those of ideal, clean faces, and can be many times the measured ones, above all on diamond, SiC and nitrides.", "warnings": ["Nothing tests how far the two crystals would react in time, or whether this interface could be grown. Other faces, endings or oxygen contents can give very different values."], "caution": "Some of these results are doubtful; see the notes after them.", "substrate": {"formula": "PdS2", "space_group": "Pbca", "lattice_lengths_A": [5.48, 5.559, 7.543], "face": "(001)", "cells_in_the_ending": 1, "outer_planes_before_relaxing": "S₂, Pd₂ at 0.6 Å, S₂ at 1.2 Å", "on_the_relaxed_bare_face": "each element's outermost atom lies at a depth of 0.0 Å for S and 0.7 Å for Pd", "hse06_gap_eV": 0.91, "r2scan_rvv10_gap_without_spin_orbit_coupling_eV": 0.12, "spin_orbit_coupling_included": true, "bare_ionisation_energy_eV": 5.36, "bare_electron_affinity_eV": 4.45}, "film": {"formula": "LaPt2", "space_group": "Fd-3m", "lattice_lengths_A": [7.801, 7.801, 7.801], "face": "(100)", "cells_in_the_ending": 1, "outer_planes_before_relaxing": "La, Pt₂ at 1.0 Å, La at 2.0 Å, Pt₂ at 2.9 Å", "on_the_relaxed_bare_face": "each element's outermost atom lies at a depth of 0.0 Å for La and 0.9 Å for Pt", "note": "The lattice lengths are the unstrained crystal's, and the bare levels the strained film's.", "bare_work_function_eV": 2.66}, "fit": "1 cell of LaPt₂(100) on 1 of PdS₂(001), with [01-1] along [100], in 30.5 Å² and 54 atoms; the film is strained by +0.8% and −0.7% in the plane and +0.1% along its normal", "values": {"electron_barrier_eV": 0.32, "hole_barrier_eV": 0.59, "work_of_separation_J_per_m2": 3.57, "shortest_distance_across_A": 2.35, "interface_dipole_eV": -2.11}, "standard_errors": {}, "definitions": {"electron_barrier_eV": "The substrate's conduction edge less the Fermi level.", "hole_barrier_eV": "The Fermi level less the substrate's valence edge.", "work_of_separation_J_per_m2": "The energy to part the interface into two relaxed slabs, with the film still strained.", "shortest_distance_across_A": "The shortest distance between an atom of the substrate and one of the film.", "interface_dipole_eV": "How far joining raises the film's levels against the substrate's, from where a common vacuum level puts them."}, "search": ["the learned potential PET-MAD, with D3's dispersion, relaxed 32 placings of 3 pairs of endings, and has a work of separation of 3.71 J/m² for this one", "PdS₂ ends, before relaxing and in one cell of its face, in S₂, Pd₂ at 0.6 Å, S₂ at 1.2 Å", "LaPt₂ ends, before relaxing and in one cell of its face, in La, Pt₂ at 1.0 Å, La at 2.0 Å, Pt₂ at 2.9 Å"], "other_endings": [], "bonding": "shortest distance across 2.35 Å (Pt–S, the film's atom first); contacts within 1.17 times their covalent radii and 0.7 Å of both atoms' shortest: Pt–S 6.6 per nm² at 2.35–2.38 Å, La–S 23.0 per nm² at 2.88–3.28 Å, La–Pd 9.8 per nm² at 3.10–3.21 Å", "structure": {"cell_A": [[5.48, 0.0, 0.0], [0.0, 5.559, 0.0], [0.0, 0.0, 48.0]], "symbols": "S S Pd Pd S S S S Pd Pd S S S S Pd Pd S S S S Pd Pd S S S S Pd Pd S S S S Pd Pd S S Pt Pt La Pt Pt La Pt Pt La Pt Pt La Pt Pt La Pt Pt La", "substrate_atoms": 36, "positions_from_the_learned_potential_A": [[4.91, 4.93, 7.44], [3.31, 2.15, 7.44], [2.75, 5.54, 8.09], [5.47, 2.76, 8.09], [0.58, 0.6, 8.67], [2.16, 3.38, 8.67], [3.32, 0.61, 11.18], [4.9, 3.39, 11.18], [0.0, 0.0, 11.79], [2.74, 2.78, 11.79], [2.17, 4.95, 12.41], [0.57, 2.17, 12.41], [4.91, 4.95, 14.94], [3.31, 2.17, 14.94], [2.74, 0.0, 15.56], [0.0, 2.78, 15.56], [0.57, 0.61, 16.18], [2.17, 3.39, 16.18], [3.31, 0.61, 18.71], [4.91, 3.39, 18.71], [0.0, 0.0, 19.33], [2.74, 2.78, 19.33], [2.17, 4.95, 19.95], [0.57, 2.17, 19.95], [4.91, 4.95, 22.49], [3.31, 2.17, 22.49], [2.74, 0.0, 23.13], [5.46, 2.77, 23.15], [0.57, 0.6, 23.74], [2.16, 3.41, 23.72], [3.54, 1.33, 26.23], [0.09, 4.24, 26.51], [5.1, 0.53, 27.82], [3.68, 3.56, 25.47], [1.48, 5.42, 29.26], [4.57, 2.43, 29.27], [1.79, 1.06, 40.56], [1.79, 3.98, 40.55], [4.52, 5.3, 40.29], [3.17, 2.51, 38.74], [0.41, 2.51, 38.74], [1.79, 5.29, 37.91], [4.53, 3.91, 36.85], [4.53, 1.11, 36.85], [1.79, 2.51, 35.9], [0.42, 5.28, 34.94], [3.17, 5.29, 34.94], [4.52, 2.51, 33.8], [1.78, 1.12, 33.08], [1.8, 3.9, 33.07], [4.53, 5.27, 30.85], [3.12, 2.5, 31.14], [0.45, 2.53, 31.18], [1.86, 2.67, 28.12]], "relaxed_positions_A": [[4.91, 4.93, 7.44], [3.31, 2.15, 7.44], [2.75, 5.54, 8.09], [5.47, 2.76, 8.09], [0.58, 0.6, 8.67], [2.16, 3.38, 8.67], [3.32, 0.61, 11.18], [4.9, 3.39, 11.18], [0.0, 0.0, 11.79], [2.74, 2.78, 11.79], [2.17, 4.95, 12.41], [0.57, 2.17, 12.41], [4.91, 4.95, 14.94], [3.31, 2.17, 14.94], [2.74, 0.0, 15.56], [0.0, 2.78, 15.56], [0.57, 0.61, 16.18], [2.17, 3.39, 16.18], [3.31, 0.61, 18.71], [4.91, 3.39, 18.71], [0.0, 0.0, 19.33], [2.74, 2.78, 19.33], [2.17, 4.95, 19.95], [0.57, 2.17, 19.95], [4.91, 4.95, 22.49], [3.31, 2.17, 22.49], [2.73, 0.01, 23.13], [5.46, 2.78, 23.16], [0.56, 0.61, 23.74], [2.16, 3.41, 23.74], [3.55, 1.21, 26.19], [0.07, 4.24, 26.49], [5.12, 0.52, 27.8], [3.64, 3.51, 25.51], [1.53, 5.42, 29.28], [4.57, 2.44, 29.28], [1.79, 1.05, 40.55], [1.79, 3.97, 40.54], [4.53, 5.29, 40.28], [3.18, 2.5, 38.73], [0.42, 2.5, 38.73], [1.79, 5.28, 37.9], [4.54, 3.9, 36.84], [4.53, 1.1, 36.84], [1.8, 2.5, 35.9], [0.42, 5.26, 34.94], [3.19, 5.28, 34.93], [4.53, 2.5, 33.79], [1.78, 1.11, 33.1], [1.81, 3.9, 33.06], [4.47, 5.23, 30.73], [3.13, 2.47, 31.18], [0.46, 2.49, 31.19], [1.89, 2.65, 28.06]], "largest_force_eV_per_A": 0.019}, "notes_on_the_results": {"warnings": ["The joined cell has rearranged, moving an atom of S in PdS₂ by 2.3 Å and an atom of La in LaPt₂ by 3.3 Å, and another search could end elsewhere.", "The crystals have begun to react or mix, and the values include that. These atoms have lost at least half of their shortest bonds to their own crystal, and are bonded to the other: 1 S of PdS₂ (from S to La), 1 S of PdS₂ (from S to Pt) and 1 La of LaPt₂ (from Pt to S).", "In the joined cell, through much of the slab of LaPt₂, some distances between neighbours have changed by about 0.4 Å beyond any strain, so it may no longer have the structure that is named."]}, "run_times": ["structure search with the learned potential PET-MAD and D3 (54 atoms): 199 s on 16 vCPUs (AMD EPYC).", "r²SCAN+rVV10 potentials and edges of a bulk crystal in our DFT code (12 atoms): 5 s on 16 vCPUs (AMD EPYC).", "HSE06 band edges of a bulk crystal in our DFT code (12 atoms): 8 s on 16 vCPUs (AMD EPYC).", "r²SCAN+rVV10 relaxation of a slab in our DFT code, 3 runs (18 to 54 atoms): 41 to 146 s each on 16 vCPUs (AMD EPYC).", "r²SCAN+rVV10 single point of a slab in our DFT code, 3 runs (18 to 54 atoms): 23 to 108 s each on 16 vCPUs (AMD EPYC)."]}